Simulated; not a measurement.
{"formula": "LuYV2O8", "space_group": "I-4m2", "property": "Bader charges", "method": {"name": "r²SCAN, with Bader's analysis of the density", "program": "our DFT code", "known_error": "In our tests on over 100 crystals, our DFT code's and VASP's mean charges of an element differed by 0.01 e in the median, and by about 0.3 e at most, in perchlorates, where our DFT code's match a calculation with all the electrons."}, "notes": ["A Bader charge is not an oxidation state: in a salt it's usually smaller, and in an alloy it also counts how the atoms share the space.", "Our own script averages the atoms' charges, and gives any maximum of the density on a bond between two like atoms of a non-metal or metalloid to those atoms.", "The remaining notes are on the crystal's structure and ground state.", "In our tests on thirteen oxides of pentavalent V, the gap in r²SCAN was from 13% narrower than the measured one to 30% wider, and more often wider."], "values": {"mean_charges_e": {"Lu": 2.3, "Y": 2.31, "V": 2.27, "O": -1.14}, "mean_basin_volumes_Å3": {"Lu": 11.5, "Y": 11.9, "V": 7.4, "O": 14.8}}, "structure": {"cell": {"a": 7.072, "c": 6.25}, "sites": [["Lu", "2a", 0, 0, 0], ["Y", "2c", 0, 0.5, 0.25], ["V", "2b", 0, 0, 0.5], ["V", "2d", 0, 0.5, 0.75], ["O", "8i", 0.1839, 0, 0.6763], ["O", "8i", 0.313, 0, 0.0772]], "relaxed_in": "r²SCAN", "starting_structure": "a guess, made by putting other elements into another crystal's structure, and relaxing or resizing it with learned potentials"}, "ground_state": {"method": "r²SCAN", "program": "our DFT code", "energy_above_hull_meV_per_atom": 2, "magnetic_order": "none"}, "run_times": {"this_property": ["Our DFT code, r²SCAN single point with Bader charges (12 atoms, 256 k-points): 26 s on 4 vCPUs (Intel Xeon)."]}}